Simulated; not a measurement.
{"material": "Pm-3m TmAu(111) on C2/m In₂Ge₂O₇(010)", "family": "metals on semiconductors and insulators", "design": {"substrate": "In2Ge2O7", "film": "TmAu", "fit": 1}, "method": "One abrupt interface between two stoichiometric slabs in vacuum, at 0 K, with the film strained to the substrate. Indices are on the axes of each space group's standard setting. Each crystal was relaxed beforehand in r²SCAN+rVV10 in VASP. The learned potential PET-MAD ranked its faces and endings, and with D3 chose the arrangement, and but for magnetic metals and some other magnets set the film's thinning and inner displacements and each slab's far face, which DFT holds as they are. r²SCAN+rVV10 in our DFT code (PAW, 480 eV, dipole correction) relaxed up to 6 Å on each side of the interface, and the same atoms of each slab alone, for up to three pairs of endings. The values are those of the pair with the highest work of separation less the cost of its two cuts, which is the potential's less what the bare slabs gain in DFT. Band edges are those of the unstrained bulk crystals in HSE06, plus any spin–orbit shift from r²SCAN in VASP, lined up by the atoms' potentials in each slab's middle, and followed to the interface along any field there.", "check_against_measurements": {"summary": "The barriers were compared with published measurements on 249 pairs, whatever face was measured and with a pair's two barriers related by its measured gap, and were 0.45 eV off for electrons and 0.53 for holes (root mean square), with the largest misses on wide gaps. Their differences between two substrates under one metal beat predicting none, though for electrons only narrowly without the gaps of over 5 eV, but those between two metals on one substrate didn't: they were 0.44 eV off against 0.38, though 70% of those measured at 0.2 eV or more had the right sign. The works were compared with those of 62 pairs, mostly from liquid drops on ceramics or glass and then raised by 28% (the median by which the solid metals' calculated surface energies exceed their liquids' measured surface tensions), and were 0.76 J/m² too high on average, most of all on nitrides, SiC and diamond, and their differences were worse than predicting none (1.04 against 0.54 J/m²). The dipole is unchecked. Where two metals' barriers were calculated to differ by 0.65 eV or more, the measured difference was typically a third of that, so a ranking of metals is the calculation's, and may not hold in real contacts. The 25 electron barriers that were calculated at 0.6 eV or less, with 1.5 eV or more for holes, were 0.5 eV too low on average. About a fifth of the library was added after this comparison: most of its magnets, ordered alloys and semimetals, every crystal of over 24 atoms, and those with Pr, Nd or a noble gas. Eleven electron barriers with those metals, seven of them Cr's, were then 0.77 eV off, or 0.43 without Cr on BN, which was 2.2 eV too low. Three more were stopped unfinished.", "properties": {"electron barrier": {"bar": "missed, with an error in a change of substrate of 0.63 eV, against a bar of 0.40 and 1.31 for predicting no change", "least_change_taken_as_resolved": "0.65 eV"}, "hole barrier": {"bar": "missed, with an error in a change of substrate of 0.80 eV, against a bar of 0.40 and 1.71 for predicting no change", "least_change_taken_as_resolved": "0.8 eV"}}, "failed": {"a barrier's change between two metals on one substrate": "an error of 0.44 eV, against a bar of 0.40 and 0.38 for predicting no change", "work of separation": "an error in a change of 1.04 J/m², against a bar of 0.45 and 0.54 for predicting no change"}}, "known_limit": "Against measurements of liquid metals on crystals with a gap, this method's works of separation did worse than predicting no change. They are those of ideal, clean faces, and can be many times the measured ones, above all on diamond, SiC and nitrides. Where our DFT code holds a lanthanide's 4f shell in the core, it uses pslibrary's PAW files with an added f projector. That projector was set by agreement with VASP, so a repeat in VASP isn't wholly independent.", "warnings": ["The 4f electrons of Tm are held in the core, as for a trivalent atom, by pslibrary's PAW files with an added f projector that was set by agreement with VASP.", "Nothing tests how far the two crystals would react in time, or whether this interface could be grown. Other faces, endings or oxygen contents can give very different values."], "caution": "Some of these results are doubtful; see the notes after them.", "substrate": {"formula": "In2Ge2O7", "space_group": "C2/m", "lattice_lengths_A": [6.693, 8.808, 4.938], "face": "(010)", "cells_in_the_ending": 1, "outer_planes_before_relaxing": "InO₂, Ge₂O₃ at 1.7 Å", "on_the_relaxed_bare_face": "each element's outermost atom lies at a depth of 0.0 Å for O, 0.2 Å for In and 1.5 Å for Ge", "hse06_gap_eV": 3.88, "r2scan_rvv10_gap_without_spin_orbit_coupling_eV": 2.72, "spin_orbit_coupling_included": true, "bare_ionisation_energy_eV": 8.25, "bare_electron_affinity_eV": 4.37}, "film": {"formula": "TmAu", "space_group": "Pm-3m", "lattice_lengths_A": [3.51, 3.51, 3.51], "face": "(111)", "cells_in_the_ending": 1, "outer_planes_before_relaxing": "Tm, Au at 1.0 Å, Tm at 2.0 Å", "on_the_relaxed_bare_face": "each element's outermost atom lies at a depth of 0.0 Å for Tm and 0.9 Å for Au", "note": "The lattice lengths are the unstrained crystal's, and the bare levels the strained film's.", "bare_work_function_eV": 2.71}, "fit": "3 cells of TmAu(111) on 2 of In₂Ge₂O₇(010), with [10-1] along [001], in 64.6 Å² and 146 atoms; the film is strained by +2.2% and −1.3% in the plane and −0.2% along its normal", "values": {"electron_barrier_eV": -0.06, "hole_barrier_eV": 3.94, "work_of_separation_J_per_m2": 3.08, "shortest_distance_across_A": 2.04, "interface_dipole_eV": -1.6}, "standard_errors": {"electron_barrier_eV": 0.2, "hole_barrier_eV": 0.2, "interface_dipole_eV": 0.2}, "definitions": {"electron_barrier_eV": "The substrate's conduction edge less the Fermi level.", "hole_barrier_eV": "The Fermi level less the substrate's valence edge.", "work_of_separation_J_per_m2": "The energy to part the interface into two relaxed slabs, with the film still strained.", "shortest_distance_across_A": "The shortest distance between an atom of the substrate and one of the film.", "interface_dipole_eV": "How far joining raises the film's levels against the substrate's, from where a common vacuum level puts them.", "standard_errors": "Rough allowances for tied endings, a field in a slab, charge in r²SCAN's bands or a semimetal's gap on the k-mesh. They aren't statistical, and leave out the method's own error."}, "search": ["the learned potential PET-MAD, with D3's dispersion, relaxed 32 placings of 2 pairs of endings, and has a work of separation of 3.00 J/m² for this one", "In₂Ge₂O₇ ends, before relaxing and in one cell of its face, in InO₂, Ge₂O₃ at 1.7 Å", "TmAu ends, before relaxing and in one cell of its face, in Tm, Au at 1.0 Å, Tm at 2.0 Å", "the potential has no spin, and was given Y in place of Tm"], "other_endings": ["in the same DFT with TmAu ending in Au, Tm at 1.0 Å, Au at 2.0 Å, which ranks 0.70 J/m² behind: electron barrier 0.10 eV, hole barrier 3.77 eV, dipole −0.81 eV and work of separation 2.38 J/m², with a bare work function of 3.67 eV for TmAu and Tm–O nearest across (its joined cell's furthest atom, of Tm, moved 1.31 Å; less sure, for charge in r²SCAN's own bands and a rearranged joined cell)"], "bonding": "shortest distance across 2.04 Å (Tm–O, the film's atom first); contacts within 1.17 times their covalent radii and 0.7 Å of both atoms' shortest: Tm–O 7.7 per nm² at 2.04–2.51 Å, Au–In 1.5 per nm² at 2.78 Å, Tm–In 1.5 per nm² at 3.58 Å", "structure": {"cell_A": [[4.938, 0.0, 0.0], [2.082, 13.077, 0.0], [0.0, 0.0, 48.0]], "symbols": "In O O Ge Ge O O O O O In In O O Ge Ge O O O O O In In O O Ge Ge O O O O O In In O O Ge Ge O O O O O In In O O Ge Ge O O O O O In In O O Ge Ge O O O O O In In O O Ge Ge O O O O O In In O O Ge Ge O O O O O In In O O Ge Ge O O O O O In In O O Ge Ge O O O O O In Au Tm Au Tm Au Tm Au Tm Au Tm Au Tm Au Tm Au Tm Au Tm Au Tm Au Tm Au Tm Au Tm Au Tm Au Tm Au Tm Au Tm Au Tm", "substrate_atoms": 110, "positions_from_the_learned_potential_A": [[4.22, 3.27, 7.31], [0.71, 1.85, 7.1], [2.79, 4.69, 7.1], [1.89, 5.06, 8.57], [1.62, 1.48, 8.57], [2.47, 0.0, 8.18], [5.45, 4.0, 8.86], [3.0, 2.54, 8.86], [2.84, 5.07, 10.05], [0.67, 1.47, 10.05], [4.22, 3.27, 10.46], [4.94, 0.0, 11.41], [4.9, 4.84, 11.69], [3.55, 1.7, 11.69], [2.55, 1.73, 13.13], [0.96, 4.81, 13.13], [1.76, 3.27, 13.13], [1.22, 0.59, 13.13], [2.29, 5.95, 13.13], [3.52, 1.7, 14.59], [4.93, 4.84, 14.59], [4.94, 0.0, 14.83], [4.22, 3.27, 15.83], [0.71, 1.57, 16.07], [2.8, 4.97, 16.07], [1.83, 5.0, 17.53], [1.68, 1.54, 17.53], [2.47, 0.0, 17.53], [5.44, 3.86, 17.53], [3.01, 2.68, 17.53], [2.8, 4.97, 19.0], [0.71, 1.57, 19.0], [4.22, 3.27, 19.24], [4.94, 0.0, 20.23], [4.93, 4.84, 20.47], [3.52, 1.7, 20.47], [2.55, 1.73, 21.94], [0.96, 4.81, 21.94], [1.76, 3.27, 21.94], [1.22, 0.59, 21.94], [2.29, 5.95, 21.94], [3.48, 1.68, 23.43], [4.92, 4.87, 23.43], [0.02, 0.0, 23.61], [4.18, 3.3, 24.6], [0.64, 1.66, 24.84], [2.69, 5.05, 24.9], [1.71, 5.1, 26.33], [1.67, 1.48, 26.22], [5.62, 6.47, 26.8], [5.43, 3.84, 26.37], [3.1, 2.48, 26.28], [2.83, 5.07, 27.69], [1.03, 1.56, 27.86], [4.12, 3.14, 28.04], [2.8, 9.81, 7.31], [4.22, 8.39, 7.1], [6.3, 11.22, 7.1], [5.4, 11.6, 8.57], [5.13, 8.02, 8.57], [1.04, 6.54, 8.18], [4.02, 10.54, 8.86], [1.57, 9.08, 8.86], [6.35, 11.6, 10.05], [4.18, 8.01, 10.05], [2.8, 9.81, 10.46], [3.51, 6.54, 11.41], [3.47, 11.38, 11.69], [2.12, 8.24, 11.69], [6.06, 8.27, 13.13], [4.47, 11.34, 13.13], [5.27, 9.81, 13.13], [4.73, 7.13, 13.13], [5.8, 12.49, 13.13], [2.09, 8.24, 14.59], [3.5, 11.38, 14.59], [3.51, 6.54, 14.83], [2.8, 9.81, 15.83], [4.22, 8.11, 16.07], [6.31, 11.5, 16.07], [5.34, 11.54, 17.53], [5.19, 8.07, 17.53], [5.98, 6.54, 17.53], [4.01, 10.4, 17.53], [1.58, 9.22, 17.53], [6.31, 11.5, 19.0], [4.22, 8.11, 19.0], [2.8, 9.81, 19.24], [3.51, 6.54, 20.23], [3.5, 11.38, 20.47], [2.09, 8.24, 20.47], [6.06, 8.27, 21.94], [4.47, 11.34, 21.94], [5.27, 9.81, 21.94], [4.73, 7.13, 21.94], [5.8, 12.49, 21.94], [2.07, 8.22, 23.43], [3.52, 11.37, 23.42], [3.51, 6.55, 23.6], [2.83, 9.79, 24.62], [4.26, 8.06, 24.91], [6.37, 11.48, 24.88], [5.28, 11.62, 26.21], [5.18, 8.21, 26.38], [4.15, 12.89, 25.91], [4.19, 10.22, 26.33], [1.78, 9.03, 26.4], [6.09, 11.81, 27.73], [4.36, 8.22, 27.97], [2.91, 9.81, 28.14], [6.18, 8.3, 40.9], [3.7, 9.78, 40.28], [6.12, 11.22, 38.99], [6.23, 8.33, 38.06], [3.74, 9.8, 37.27], [6.14, 11.23, 35.96], [6.21, 8.35, 34.97], [3.71, 9.52, 33.77], [6.15, 10.99, 32.84], [6.18, 8.34, 31.35], [3.58, 10.12, 30.86], [5.99, 11.71, 29.79], [3.84, 3.94, 40.9], [1.36, 5.42, 40.28], [3.78, 6.86, 38.99], [3.89, 3.97, 38.06], [1.4, 5.44, 37.27], [3.8, 6.88, 35.96], [3.88, 4.1, 34.8], [1.39, 5.61, 33.75], [3.74, 6.9, 32.01], [3.92, 3.97, 31.7], [1.4, 5.33, 30.81], [4.13, 6.3, 28.82], [3.58, 12.66, 40.9], [3.96, 1.06, 40.28], [1.44, 2.5, 38.99], [3.63, 12.69, 38.06], [4.0, 1.08, 37.27], [1.46, 2.52, 35.96], [3.64, 12.68, 35.14], [3.96, 1.15, 34.11], [1.46, 2.64, 32.89], [3.59, 12.67, 32.26], [3.97, 1.09, 31.23], [1.48, 2.05, 29.85]], "relaxed_positions_A": [[4.22, 3.27, 7.31], [0.71, 1.85, 7.1], [2.79, 4.69, 7.1], [1.89, 5.06, 8.57], [1.62, 1.48, 8.57], [2.47, 0.0, 8.18], [5.45, 4.0, 8.86], [3.0, 2.54, 8.86], [2.84, 5.07, 10.05], [0.67, 1.47, 10.05], [4.22, 3.27, 10.46], [4.94, 0.0, 11.41], [4.9, 4.84, 11.69], [3.55, 1.7, 11.69], [2.55, 1.73, 13.13], [0.96, 4.81, 13.13], [1.76, 3.27, 13.13], [1.22, 0.59, 13.13], [2.29, 5.95, 13.13], [3.52, 1.7, 14.59], [4.93, 4.84, 14.59], [4.94, 0.0, 14.83], [4.22, 3.27, 15.83], [0.71, 1.57, 16.07], [2.8, 4.97, 16.07], [1.83, 5.0, 17.53], [1.68, 1.54, 17.53], [2.47, 0.0, 17.53], [5.44, 3.86, 17.53], [3.01, 2.68, 17.53], [2.8, 4.97, 19.0], [0.71, 1.57, 19.0], [4.22, 3.27, 19.24], [4.94, 0.0, 20.23], [4.93, 4.84, 20.47], [3.52, 1.7, 20.47], [2.55, 1.73, 21.94], [0.96, 4.81, 21.94], [1.76, 3.27, 21.94], [1.22, 0.59, 21.94], [2.29, 5.95, 21.94], [3.5, 1.71, 23.4], [4.91, 4.86, 23.4], [0.03, 0.01, 23.64], [4.2, 3.3, 24.64], [0.67, 1.68, 24.82], [2.7, 5.06, 24.91], [1.75, 5.08, 26.38], [1.68, 1.51, 26.23], [5.64, 6.44, 26.83], [5.47, 3.82, 26.39], [3.13, 2.51, 26.31], [2.91, 5.09, 27.7], [1.0, 1.54, 27.84], [4.14, 3.16, 28.11], [2.8, 9.81, 7.31], [4.22, 8.39, 7.1], [6.3, 11.22, 7.1], [5.4, 11.6, 8.57], [5.13, 8.02, 8.57], [1.04, 6.54, 8.18], [4.02, 10.54, 8.86], [1.57, 9.08, 8.86], [6.35, 11.6, 10.05], [4.18, 8.01, 10.05], [2.8, 9.81, 10.46], [3.51, 6.54, 11.41], [3.47, 11.38, 11.69], [2.12, 8.24, 11.69], [6.06, 8.27, 13.13], [4.47, 11.34, 13.13], [5.27, 9.81, 13.13], [4.73, 7.13, 13.13], [5.8, 12.49, 13.13], [2.09, 8.24, 14.59], [3.5, 11.38, 14.59], [3.51, 6.54, 14.83], [2.8, 9.81, 15.83], [4.22, 8.11, 16.07], [6.31, 11.5, 16.07], [5.34, 11.54, 17.53], [5.19, 8.07, 17.53], [5.98, 6.54, 17.53], [4.01, 10.4, 17.53], [1.58, 9.22, 17.53], [6.31, 11.5, 19.0], [4.22, 8.11, 19.0], [2.8, 9.81, 19.24], [3.51, 6.54, 20.23], [3.5, 11.38, 20.47], [2.09, 8.24, 20.47], [6.06, 8.27, 21.94], [4.47, 11.34, 21.94], [5.27, 9.81, 21.94], [4.73, 7.13, 21.94], [5.8, 12.49, 21.94], [2.09, 8.23, 23.41], [3.49, 11.36, 23.39], [3.51, 6.54, 23.62], [2.81, 9.79, 24.64], [4.28, 8.05, 24.89], [6.35, 11.48, 24.88], [5.24, 11.62, 26.23], [5.18, 8.14, 26.38], [4.2, 12.94, 25.83], [4.11, 10.26, 26.33], [1.74, 9.03, 26.37], [6.05, 11.78, 27.74], [4.27, 8.17, 27.9], [2.87, 9.76, 28.15], [6.18, 8.36, 40.6], [3.71, 9.85, 39.98], [6.12, 11.29, 38.69], [6.23, 8.4, 37.76], [3.74, 9.87, 36.97], [6.14, 11.3, 35.66], [6.22, 8.36, 34.75], [3.71, 9.59, 33.67], [6.16, 10.94, 32.7], [6.21, 8.33, 31.38], [3.62, 10.11, 30.81], [6.01, 11.66, 29.77], [3.84, 4.01, 40.6], [1.36, 5.49, 39.98], [3.78, 6.93, 38.69], [3.89, 4.04, 37.76], [1.4, 5.51, 36.97], [3.8, 6.94, 35.66], [3.87, 4.16, 34.64], [1.4, 5.59, 33.61], [3.75, 6.89, 31.89], [3.94, 3.96, 31.6], [1.42, 5.34, 30.72], [4.15, 6.32, 28.85], [3.58, 12.72, 40.6], [3.96, 1.13, 39.98], [1.44, 2.57, 38.69], [3.63, 12.76, 37.76], [4.0, 1.15, 36.97], [1.46, 2.58, 35.66], [3.64, 12.8, 34.94], [3.98, 1.22, 33.92], [1.48, 2.63, 32.71], [3.61, 12.64, 32.14], [3.96, 1.06, 31.11], [1.48, 1.97, 29.8]], "largest_force_eV_per_A": 0.047}, "notes_on_the_results": {"warnings": ["The Fermi level has reached r²SCAN's own conduction band, whose carriers hold it back, so the barriers are less sure. The edges are read just behind the relaxed atoms.", "A negative barrier's size isn't reliable, since the edges were corrected after the charge had settled, and the k-mesh misses the band's extremum. It means that there is little or no barrier, and that the other is about the gap.", "In the joined cell, through much of the slab of TmAu, some distances between neighbours have changed by about 0.4 Å beyond any strain, so it may no longer have the structure that is named."]}, "run_times": ["structure search with the learned potential PET-MAD and D3 (146 atoms): 622 s on 16 vCPUs (AMD EPYC).", "r²SCAN+rVV10 potentials and edges of a bulk crystal in our DFT code (11 atoms): 6 s on 16 vCPUs (AMD EPYC).", "HSE06 band edges of a bulk crystal in our DFT code (11 atoms): 14 s on 16 vCPUs (Intel Xeon).", "r²SCAN+rVV10 relaxation of a slab in our DFT code, 6 runs (36 to 146 atoms): 105 to 3,218 s each on 16 vCPUs (Intel Xeon).", "r²SCAN+rVV10 single point of a slab in our DFT code, 2 runs (146 atoms): 348 to 355 s each on 60 vCPUs (AMD EPYC, Intel Xeon).", "r²SCAN+rVV10 single point of a slab in our DFT code, 3 runs (36 to 110 atoms): 54 to 186 s each on 16 vCPUs (AMD EPYC)."]}